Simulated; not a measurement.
{"series": "Thermal ALD on θ-CuAl₂(101) from Cu(hfac)(vtms)", "what_changes": "the co-reactant", "about": "These values are gathered from the members' own records, and the series may have further members that aren't given here. A pair of members is compared in the methods that have both. The methods disagree on it if two put it in opposite orders, each by more than any stated margin, and it's otherwise too close to tell if one is within that margin. Signs are counted likewise. A percentage is null where the mean size is within the margin. Agreement between methods doesn't show that they're right.", "quantities": [{"quantity": "the width of the film's window of self-limited growth up to 400 °C, in K (25 for each temperature in it)", "methods_and_checks": ["Our own mean-field simulations of thermal ALD on one face of the film, every 25 °C from 50 to 650 °C, with rate constants from plane-wave DFT: rev-vdW-DF2's structures and vibrations, and each functional's single points. Doses are 10 Pa of the precursor for 2 s and 100 Pa of each co-reactant for 10 s. optB88-vdW is close kin to rev-vdW-DF2, and RPBE has no dispersion, which can give a molecule a false barrier to landing. The model has only the film's own surface and buries free carbon only where a quantity says so, so it can miss the decomposition that ends a real window. It assumes that by-products never return, so that an uphill cycle can run, that a dose of Si or B limits itself, and that just one layer of a compound film can react in a cycle, and mixes freely. It also assumes that H and a co-reactant's own species don't crowd the precursor's, though in DFT's layers they do. Many windows rest on that, so a note gives rev-vdW-DF2's value with shared crowding where it differs. Each cycle has its own list of steps, whose choice can change a carbon-bearing precursor's growth hundreds of times, and decide whether there is any. A full layer can jam, since a step's products need their whole size in it, which can give a false lack of growth. Growth can be very sensitive to those sizes: making one residue 7% smaller cut one cycle's a hundredfold, and giving fragments that differ only in H their own sizes, in place of one, moved some onsets by over 200 K, in several functionals alike. Growth counts as the film's where it's near its composition, the precursor doesn't go on depositing with its residues, and no one foreign solid stays favoured, with over one atom a nm² of its foreign elements on the face, through all the doses (in unlimited growth, the precursor's) of the last cycle, or of most of the last ones where they swing. One usually is after some dose, so a real film may be impure. Growth doesn't count as self-limited where a longer dose of the precursor, or of a co-reactant with Al or Zn, was found to raise the deposit steeply, to several layers. All four functionals put every checked deposition from a halide, a carbonyl or RuO4 too far uphill, by about half of its enthalpy's mean size, so a lack of growth, or etching, may be false even where they agree. This model missed our pass mark against published processes (70% of each outcome right, and temperatures within 50 K, better than guessing their median and 75% in order). So did an earlier version, whose cases guided its changes. It ran at its own doses, on flat faces, and is fitted to no case, but wasn't built blind to any. Growth counted, self-limited or not, at any temperature that the paper tried, unless one foreign solid stayed favoured. The figures are rev-vdW-DF2's. Its new cases are too few for a pass. Of 6 processes that grew the metal, it grew it in 3, but all of those are just old cases with one more dose. In 6 that grew an oxide or a nitride, it grew no metal, but nothing else either. For 7 precursors, its temperatures of decomposition were a mean 219 K from the published ones (42% of the absolute temperature; +162 K with its sign), or 120 K (23%; +40 K) if their carbon can become graphite, against 85 K for guessing their median. Many of the published ones are only upper bounds, and one is disputed. On the old cases, which are no test of the changes, it grew the metal in 19 of the 24 that did (RPBE in 4, and rev-vdW-DF2 in 2 if every adsorbate crowds every other), and wrongly in 3 of the 11 that didn't. It was off by 78 K (16%; +58 K) in 18 lowest reported temperatures of growth, against 47 K for guessing, and by 267 K (50%; +255 K) in 8 of decomposition, or 126 K (24%; +37 K) with graphite, against 86 K. Temperatures outside 50 to 650 °C count as those ends, and without graphite 9 of the 15 precursors didn't decompose below 650 °C. Most of the processes that grew the metal burn the ligands of Ru, Rh or Ir, and none confirms the model's growth from a chloride, or of a silicide or an aluminide. The model also missed our pass mark on published processes for Co, Cu, Ni, Pt, W and four nitrides, with no silicide or aluminide among them. They were listed beforehand, but the model was then changed after runs on closely related cycles, and a few weren't calculated. In rev-vdW-DF2 it grew the metal in 13 of 15 that did (7 if every adsorbate crowds every other, and 4 in RPBE), though two of those were only a Cu precursor's own decomposition. The count stayed at 13 until more of nitrogen's steps were added, which made it 14, but that came after these results had been seen, so the gain is no test. It grew the metal in just 2 of 12 more that had been set aside as poorer tests. It grew a conducting nitride in 2 of 10 that did, and only from 450 °C. Of 28 that gave an oxide, another nitride or nothing, it wrongly grew the conductor in 11 (4 with that crowding), and nothing in 14. With O₂ or O₃ as the only co-reactant, all 12 processes of Co, Cu, Ni and W really gave oxides, but it gave the metal in 7. It was off by a mean 122 K (23% of the absolute temperature; +89 K with its sign) in 11 lowest reported temperatures of growth, most of all on the nitrides, against 79 K for guessing their median. In 11 temperatures of decomposition, many only bounds and none on Cu or Ni, it was off by 264 K (51%; +264 K), or 135 K (26%; +84 K) with graphite, against 66 K. Those figures count as 650 °C the 2 that didn't grow below that, and the 7 that didn't decompose (1 with graphite)."], "members": [{"member": "Al(C2H5)3", "note": "As the precursor lands, a ligand already lets go of much of its hold on the metal, so its binding includes that, and its first barriers aren't those of the whole molecule. Whether a search finds such a form is partly chance, and can make similar precursors' binding differ by over 2 eV. The precursor's carbon has no sink in the model's main runs, so any that stays shuts the face, and limits the growth by assumption. A lack of deposition by the precursor alone, or a window's upper end, is therefore no sign that it's stable. In the other limit, if its carbon can also become graphite with no barrier, which may be too easy, the precursor alone still stops up to 650 °C in rev-vdW-DF2. Other residues, or fragments that don't reach bare C, can still shut the face, so that is no sign of stability either. Near or below the simulated amounts of F*, DFT's layers rebuild the face or react, so their saturation is unsure, and a real face may go on reacting.", "rev-vdW-DF2": 0.0, "r²SCAN+rVV10": 0.0, "optB88-vdW": 0.0, "RPBE": 0.0}, {"member": "Al(CH3)2Cl and then H2", "note": "As the precursor lands, a ligand already lets go of much of its hold on the metal, so its binding includes that, and its first barriers aren't those of the whole molecule. Whether a search finds such a form is partly chance, and can make similar precursors' binding differ by over 2 eV. The precursor's carbon has no sink in the model's main runs, so any that stays shuts the face, and limits the growth by assumption. A lack of deposition by the precursor alone, or a window's upper end, is therefore no sign that it's stable. In the other limit, if its carbon can also become graphite with no barrier, which may be too easy, the precursor alone still stops up to 650 °C in rev-vdW-DF2. Other residues, or fragments that don't reach bare C, can still shut the face, so that is no sign of stability either. No calculated solid limits how fast AlHCl2 can leave, so that volatility is assumed. Near or below the simulated amounts of Cu*, F* and O*, DFT's layers rebuild the face or react, so their saturation is unsure, and a real face may go on reacting.", "rev-vdW-DF2": 0.0, "r²SCAN+rVV10": 0.0, "optB88-vdW": 0.0, "RPBE": 0.0}, {"member": "Al(CH3)3", "note": "As the precursor lands, a ligand already lets go of much of its hold on the metal, so its binding includes that, and its first barriers aren't those of the whole molecule. Whether a search finds such a form is partly chance, and can make similar precursors' binding differ by over 2 eV. The precursor's carbon has no sink in the model's main runs, so any that stays shuts the face, and limits the growth by assumption. A lack of deposition by the precursor alone, or a window's upper end, is therefore no sign that it's stable. In the other limit, if its carbon can also become graphite with no barrier, which may be too easy, the precursor alone still stops up to 650 °C in rev-vdW-DF2. Other residues, or fragments that don't reach bare C, can still shut the face, so that is no sign of stability either. Near or below the simulated amounts of F*, DFT's layers rebuild the face or react, so their saturation is unsure, and a real face may go on reacting.", "rev-vdW-DF2": 0.0, "r²SCAN+rVV10": 0.0, "optB88-vdW": 0.0, "RPBE": 0.0}, {"member": "Al(CH3)3 and then H2", "note": "As the precursor lands, a ligand already lets go of much of its hold on the metal, so its binding includes that, and its first barriers aren't those of the whole molecule. Whether a search finds such a form is partly chance, and can make similar precursors' binding differ by over 2 eV. The precursor's carbon has no sink in the model's main runs, so any that stays shuts the face, and limits the growth by assumption. A lack of deposition by the precursor alone, or a window's upper end, is therefore no sign that it's stable. In the other limit, if its carbon can also become graphite with no barrier, which may be too easy, the precursor alone still stops up to 650 °C in rev-vdW-DF2. Other residues, or fragments that don't reach bare C, can still shut the face, so that is no sign of stability either. Near or below the simulated amounts of F* and O*, DFT's layers rebuild the face or react, so their saturation is unsure, and a real face may go on reacting.", "rev-vdW-DF2": 0.0, "r²SCAN+rVV10": 0.0, "optB88-vdW": 0.0, "RPBE": 0.0}, {"member": "Al(CH3CH(CH2)CH3)3", "note": "As the precursor lands, a ligand already lets go of much of its hold on the metal, so its binding includes that, and its first barriers aren't those of the whole molecule. Whether a search finds such a form is partly chance, and can make similar precursors' binding differ by over 2 eV. The precursor's carbon has no sink in the model's main runs, so any that stays shuts the face, and limits the growth by assumption. A lack of deposition by the precursor alone, or a window's upper end, is therefore no sign that it's stable. In the other limit, if its carbon can also become graphite with no barrier, which may be too easy, the precursor alone still stops up to 650 °C in rev-vdW-DF2. Other residues, or fragments that don't reach bare C, can still shut the face, so that is no sign of stability either. Near or below the simulated amounts of F*, DFT's layers rebuild the face or react, so their saturation is unsure, and a real face may go on reacting.", "rev-vdW-DF2": 0.0, "r²SCAN+rVV10": 0.0, "optB88-vdW": 0.0, "RPBE": 0.0}, {"member": "Al(N(CH3)2)3 and then H2", "note": "As the precursor lands, a ligand already lets go of much of its hold on the metal, so its binding includes that, and its first barriers aren't those of the whole molecule. Whether a search finds such a form is partly chance, and can make similar precursors' binding differ by over 2 eV. The precursor's carbon has no sink in the model's main runs, so any that stays shuts the face, and limits the growth by assumption. A lack of deposition by the precursor alone, or a window's upper end, is therefore no sign that it's stable. In the other limit, if its carbon can also become graphite with no barrier, which may be too easy, the precursor alone still stops up to 650 °C in rev-vdW-DF2. Other residues, or fragments that don't reach bare C, can still shut the face, so that is no sign of stability either. Near or below the simulated amounts of F* and O*, DFT's layers rebuild the face or react, so their saturation is unsure, and a real face may go on reacting.", "rev-vdW-DF2": 0.0, "r²SCAN+rVV10": 0.0, "optB88-vdW": 0.0, "RPBE": 0.0}, {"member": "AlCl3 and then H2", "note": "As the precursor lands, a ligand already lets go of much of its hold on the metal, so its binding includes that, and its first barriers aren't those of the whole molecule. Whether a search finds such a form is partly chance, and can make similar precursors' binding differ by over 2 eV. The precursor's carbon has no sink in the model's main runs, so any that stays shuts the face, and limits the growth by assumption. A lack of deposition by the precursor alone, or a window's upper end, is therefore no sign that it's stable. In the other limit, if its carbon can also become graphite with no barrier, which may be too easy, the precursor alone still stops up to 650 °C in rev-vdW-DF2. Other residues, or fragments that don't reach bare C, can still shut the face, so that is no sign of stability either. Near or below the simulated amounts of Cu*, F* and O*, DFT's layers rebuild the face or react, so their saturation is unsure, and a real face may go on reacting.", "rev-vdW-DF2": 0.0, "r²SCAN+rVV10": 0.0, "optB88-vdW": 0.0, "RPBE": 0.0}, {"member": "AlH(CH3)2", "note": "As the precursor lands, a ligand already lets go of much of its hold on the metal, so its binding includes that, and its first barriers aren't those of the whole molecule. Whether a search finds such a form is partly chance, and can make similar precursors' binding differ by over 2 eV. The precursor's carbon has no sink in the model's main runs, so any that stays shuts the face, and limits the growth by assumption. A lack of deposition by the precursor alone, or a window's upper end, is therefore no sign that it's stable. In the other limit, if its carbon can also become graphite with no barrier, which may be too easy, the precursor alone still stops up to 650 °C in rev-vdW-DF2. Other residues, or fragments that don't reach bare C, can still shut the face, so that is no sign of stability either. Near or below the simulated amounts of F* and O*, DFT's layers rebuild the face or react, so their saturation is unsure, and a real face may go on reacting.", "rev-vdW-DF2": 0.0, "r²SCAN+rVV10": 0.0, "optB88-vdW": 0.0, "RPBE": 0.0}, {"member": "AlH3(N(CH3)3)", "note": "As the precursor lands, a ligand already lets go of much of its hold on the metal, so its binding includes that, and its first barriers aren't those of the whole molecule. Whether a search finds such a form is partly chance, and can make similar precursors' binding differ by over 2 eV. The precursor's carbon has no sink in the model's main runs, so any that stays shuts the face, and limits the growth by assumption. A lack of deposition by the precursor alone, or a window's upper end, is therefore no sign that it's stable. In the other limit, if its carbon can also become graphite with no barrier, which may be too easy, the precursor alone still stops up to 650 °C in rev-vdW-DF2. Other residues, or fragments that don't reach bare C, can still shut the face, so that is no sign of stability either. No calculated solid limits how fast AlH3 can leave, so that volatility is assumed. In r²SCAN+rVV10 the equations couldn't be integrated at some temperatures up to 400 °C, which count as giving no growth. Near or below the simulated amounts of F* and O*, DFT's layers rebuild the face or react, so their saturation is unsure, and a real face may go on reacting.", "rev-vdW-DF2": 0.0, "r²SCAN+rVV10": 0.0, "optB88-vdW": 0.0, "RPBE": 0.0}, {"member": "AlI3 and then H2", "note": "As the precursor lands, a ligand already lets go of much of its hold on the metal, so its binding includes that, and its first barriers aren't those of the whole molecule. Whether a search finds such a form is partly chance, and can make similar precursors' binding differ by over 2 eV. The precursor's carbon has no sink in the model's main runs, so any that stays shuts the face, and limits the growth by assumption. A lack of deposition by the precursor alone, or a window's upper end, is therefore no sign that it's stable. In the other limit, if its carbon can also become graphite with no barrier, which may be too easy, the precursor alone still stops up to 650 °C in rev-vdW-DF2. Other residues, or fragments that don't reach bare C, can still shut the face, so that is no sign of stability either. Up to 400 °C the film is etched as CuI in only some functionals (350 to 400 °C in RPBE), so that may be their error. At 350 °C that gas's vapour pressure is about 1e-5 Pa in rev-vdW-DF2, 1e-9 Pa in r²SCAN+rVV10, 1e-6 Pa in optB88-vdW and 1e2 Pa in RPBE. Near or below the simulated amounts of Cu*, F*, I* and O*, DFT's layers rebuild the face or react, so their saturation is unsure, and a real face may go on reacting.", "rev-vdW-DF2": 0.0, "r²SCAN+rVV10": 0.0, "optB88-vdW": 0.0, "RPBE": 0.0}], "agreement": {"margin": 25.0, "all methods but RPBE": {"on_each_member's_sign": {"agree": 0, "disagree": 0, "too_close_to_tell": 10}, "on_each_pair's_order": {"agree": 0, "disagree": 0, "too_close_to_tell": 45}}, "all methods": {"on_each_member's_sign": {"agree": 0, "disagree": 0, "too_close_to_tell": 10}, "on_each_pair's_order": {"agree": 0, "disagree": 0, "too_close_to_tell": 45}}, "r²SCAN+rVV10 against rev-vdW-DF2": {"on_each_member's_sign": {"agree": 0, "disagree": 0, "too_close_to_tell": 10}, "on_each_pair's_order": {"agree": 0, "disagree": 0, "too_close_to_tell": 45}, "mean_difference": 0.0, "mean_absolute_difference_as_percent_of_the_mean_size": null, "mean_absolute_difference_in_changes_between_members_as_percent_of_their_mean_size": null}, "optB88-vdW against rev-vdW-DF2": {"on_each_member's_sign": {"agree": 0, "disagree": 0, "too_close_to_tell": 10}, "on_each_pair's_order": {"agree": 0, "disagree": 0, "too_close_to_tell": 45}, "mean_difference": 0.0, "mean_absolute_difference_as_percent_of_the_mean_size": null, "mean_absolute_difference_in_changes_between_members_as_percent_of_their_mean_size": null}, "RPBE against rev-vdW-DF2": {"on_each_member's_sign": {"agree": 0, "disagree": 0, "too_close_to_tell": 10}, "on_each_pair's_order": {"agree": 0, "disagree": 0, "too_close_to_tell": 45}, "mean_difference": 0.0, "mean_absolute_difference_as_percent_of_the_mean_size": null, "mean_absolute_difference_in_changes_between_members_as_percent_of_their_mean_size": null}}}]}